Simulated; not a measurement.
{"material": "amorphous Si₅₈Sr₂₈Al₈Ti₆ oxide", "family": "silicate, aluminate and oxynitride glasses", "design": {"Al": 8, "Mg": 0, "Sr": 28, "La": 0, "Y": 0, "Sc": 0, "Ta": 0, "Ti": 6, "nitrogen": 0}, "nominal_atomic_percent": {"Si": 21.64, "Sr": 10.45, "Al": 2.98, "Ti": 2.24, "O": 62.69}, "method": "One small cell of this glass, which a learned potential quenched from the melt. r²SCAN in the DFT code relaxed the atoms without spin, in a cell whose volume the potential had set, and HSE06 was run on the result. A gap lies between a cell's highest filled and lowest empty levels at Γ, so tail and defect states count. The formation energy is from the elements' crystals and O₂ and N₂ molecules, with no correction. The quench is many orders of magnitude faster than any real melt's, and the glass has no hydrogen or pores, so a deposited film may be denser or lighter. This composition may crystallise or unmix when it is really melted.", "check_against_measurements": "None of these values has been checked against measurements.", "atoms_in_the_cell": {"Al": 2, "O": 49, "Si": 17, "Sr": 8, "Ti": 2}, "shows_crystalline_order": false, "formation_energy_ev_per_atom": -3.081, "r2scan_gap_ev": 3.845, "hse06_gap_ev": 5.233, "relaxation": {"converged": true, "steps": 10, "energy_change_ev": -0.104, "largest_force_left_ev_per_angstrom": 0.015}, "structure_from_the_learned_potential": {"cubic_cell_side_angstrom": 10.504, "positions_angstrom": {"Al": [[0.492, 7.606, 8.236], [7.342, 2.68, 4.952]], "O": [[4.63, 7.461, 2.651], [0.627, 1.178, 8.876], [2.348, 3.54, 4.406], [8.192, 5.2, 8.449], [1.113, 5.569, 5.464], [7.699, 7.691, 0.219], [7.917, 3.276, 6.533], [6.048, 0.599, 8.34], [0.329, 5.905, 8.434], [4.129, 2.432, 8.484], [6.947, 3.983, 3.844], [3.476, 0.466, 5.42], [4.772, 7.328, 7.019], [2.922, 5.272, 1.615], [1.718, 8.468, 9.135], [2.292, 1.528, 2.673], [2.074, 3.349, 9.702], [9.97, 3.53, 9.123], [4.088, 9.469, 8.694], [9.47, 8.252, 8.799], [3.739, 5.234, 5.821], [10.096, 9.782, 3.85], [2.131, 3.545, 7.044], [3.977, 7.382, 10.36], [7.955, 3.344, 1.543], [7.725, 8.593, 3.467], [8.248, 10.163, 9.998], [8.991, 0.606, 1.853], [0.934, 8.036, 6.589], [0.2, 3.211, 3.11], [1.834, 7.643, 4.023], [5.989, 4.987, 7.068], [9.526, 0.156, 6.332], [9.57, 5.735, 0.219], [5.593, 9.724, 6.291], [6.761, 8.61, 8.42], [0.756, 1.356, 4.871], [2.765, 9.645, 0.638], [5.289, 10.109, 3.731], [8.687, 1.686, 4.227], [9.854, 7.22, 4.539], [5.964, 1.686, 5.27], [6.69, 3.046, 8.817], [9.743, 7.764, 1.961], [5.409, 1.623, 0.232], [5.646, 4.822, 1.578], [7.937, 5.887, 2.253], [0.184, 2.21, 0.705], [3.764, 5.083, 8.443]], "Si": [[9.65, 5.134, 9.163], [3.169, 8.718, 9.889], [5.051, 0.364, 5.159], [3.038, 3.637, 8.402], [0.626, 2.541, 9.71], [2.32, 4.494, 5.713], [5.535, 9.569, 7.919], [0.88, 7.208, 5.217], [7.063, 4.478, 2.321], [5.531, 1.907, 9.173], [9.776, 0.593, 4.833], [8.053, 8.691, 9.417], [7.196, 4.152, 7.692], [1.444, 2.334, 3.748], [8.675, 6.772, 1.127], [9.29, 8.386, 3.515], [4.568, 5.78, 7.153]], "Sr": [[3.739, 2.962, 1.384], [2.953, 9.619, 3.098], [0.225, 10.068, 0.35], [8.603, 1.276, 8.158], [5.836, 7.758, 4.732], [0.876, 5.618, 2.676], [1.767, 0.009, 7.005], [6.742, 10.255, 1.701]], "Ti": [[9.362, 2.269, 2.083], [4.35, 6.315, 1.359]]}}, "structure_relaxed_by_dft": {"cubic_cell_side_angstrom": 10.504, "positions_angstrom": {"Al": [[0.503, 7.603, 8.231], [7.313, 2.683, 4.961]], "O": [[4.568, 7.418, 2.669], [0.637, 1.209, 8.861], [2.366, 3.485, 4.442], [8.184, 5.211, 8.426], [1.107, 5.543, 5.435], [7.709, 7.692, 0.219], [7.896, 3.261, 6.546], [6.052, 0.632, 8.371], [0.336, 5.894, 8.401], [4.142, 2.471, 8.514], [6.951, 3.991, 3.842], [3.455, 0.424, 5.408], [4.769, 7.34, 7.006], [2.937, 5.28, 1.614], [1.731, 8.466, 9.127], [2.297, 1.507, 2.693], [2.074, 3.395, 9.697], [9.957, 3.541, 9.113], [4.108, 9.483, 8.705], [9.478, 8.237, 8.804], [3.72, 5.26, 5.831], [10.045, 9.745, 3.888], [2.141, 3.561, 7.059], [3.991, 7.405, 10.377], [7.929, 3.282, 1.55], [7.712, 8.546, 3.408], [8.279, 10.167, 10.021], [9.074, 0.621, 1.865], [0.916, 8.016, 6.572], [0.212, 3.194, 3.117], [1.78, 7.631, 3.998], [5.977, 4.985, 7.052], [9.531, 0.145, 6.35], [9.575, 5.751, 0.182], [5.614, 9.756, 6.312], [6.773, 8.647, 8.446], [0.725, 1.321, 4.85], [2.77, 9.667, 0.62], [5.296, 10.115, 3.737], [8.645, 1.661, 4.243], [9.805, 7.194, 4.559], [5.912, 1.714, 5.26], [6.69, 3.075, 8.843], [9.761, 7.727, 1.973], [5.408, 1.647, 0.259], [5.653, 4.8, 1.577], [7.961, 5.845, 2.214], [0.225, 2.258, 0.694], [3.767, 5.113, 8.442]], "Si": [[9.644, 5.146, 9.13], [3.182, 8.723, 9.885], [5.037, 0.365, 5.162], [3.053, 3.664, 8.409], [0.641, 2.58, 9.688], [2.32, 4.485, 5.712], [5.548, 9.599, 7.934], [0.844, 7.182, 5.2], [7.065, 4.454, 2.306], [5.538, 1.936, 9.208], [9.737, 0.575, 4.846], [8.069, 8.701, 9.427], [7.176, 4.152, 7.693], [1.442, 2.31, 3.76], [8.687, 6.769, 1.114], [9.268, 8.35, 3.518], [4.565, 5.801, 7.152]], "Sr": [[3.755, 2.958, 1.437], [2.978, 9.583, 3.093], [0.287, 10.112, 0.335], [8.594, 1.284, 8.147], [5.825, 7.762, 4.73], [0.894, 5.61, 2.657], [1.726, 0.004, 6.949], [6.786, 10.261, 1.728]], "Ti": [[9.388, 2.288, 2.054], [4.365, 6.308, 1.359]]}}, "run_times": ["a learned potential's quench at 7 K/ps in LAMMPS, 4 melts to a run, 4 runs (402 atoms): 3,498 to 4,213 s each on 4 vCPUs (AMD EPYC).", "a learned potential's quench of 6 small cells in LAMMPS (78 atoms): 209 s on 4 vCPUs (AMD EPYC).", "r²SCAN relaxation, 6 runs (78 to 80 atoms): 22 to 138 s each on 16 vCPUs (AMD EPYC, Intel Xeon).", "r²SCAN single point, 6 runs (78 to 80 atoms): 6 to 13 s each on 16 vCPUs (AMD EPYC, Intel Xeon).", "HSE06 single point, 6 runs (78 to 80 atoms): 14 to 44 s each on 16 vCPUs (AMD EPYC, Intel Xeon)."]}